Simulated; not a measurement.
{"series": "Adsorption of the compounds MCl4 on TiN(111), with a full layer of O in the places of the next N, beyond DFT", "what_changes": "the central atom M", "about": "These values are gathered from the members' own records, and the series may have further members that aren't given here. A pair of members is compared in the methods that have both. The methods disagree on it if two put it in opposite orders, each by more than any stated margin, and it's otherwise too close to tell if one is within that margin. Signs are counted likewise. A percentage is null where the mean size is within the margin. Agreement between methods doesn't show that they're right.", "quantities": [{"quantity": "adsorption energy, in eV", "methods_and_checks": ["Plane-wave PAW DFT, with one adsorbate in a periodic slab's cell. A learned potential proposed the poses, r²SCAN+rVV10 relaxed the best, and the other functionals took its lowest structure, which they relaxed again on metals and left as it was elsewhere, so another form may be lower in them. Each value is for the lowest structure found in which the adsorbate stays whole, counted from the clean slab and the free adsorbate, and is negative for binding. A member that reacted in every start, or in effect in its lowest structure, is missing. Reactions weren't searched for and no barrier was calculated, so a member with no remark on a lower product may be only metastable too. Members can also differ in their cell, as each one's coverage shows, and unlike surfaces in their slab's thickness and in how fully they're ended. The methods beyond DFT are single points on r²SCAN+rVV10's structures. The RPA takes the whole slab and PBEsol's orbitals, and rSE adds renormalised single excitations. A CCSD(T)-corrected value is RPA+rSE's on the slab, or failing that r²SCAN+rVV10's, plus CCSD(T)'s difference from it on a capped cluster."], "members": [{"member": "SiCl4", "note": "1.1 per nm²; no bond to the surface; in r²SCAN+rVV10 its class is unchecked against measurements; in RPA its class is unchecked against measurements", "RPA": -0.37, "r²SCAN+rVV10": -0.43, "rev-vdW-DF2": -0.36, "vdW-DF2": -0.4}, {"member": "TiCl4", "note": "1.1 per nm²; no bond to the surface; in r²SCAN+rVV10 its class is unchecked against measurements; in RPA its class is unchecked against measurements", "RPA": -0.41, "r²SCAN+rVV10": -0.45, "rev-vdW-DF2": -0.38, "vdW-DF2": -0.42}, {"member": "HfCl4", "note": "1.1 per nm²; no bond to the surface; the search also met a lower product of a reaction, at -1.64 eV in r²SCAN+rVV10; in r²SCAN+rVV10 its class is unchecked against measurements; in RPA its class is unchecked against measurements", "RPA": -0.43, "r²SCAN+rVV10": -0.49, "rev-vdW-DF2": -0.4, "vdW-DF2": -0.44}], "agreement": {"margin": 0.05, "all methods": {"on_each_member's_sign": {"agree": 3, "disagree": 0}, "on_each_pair's_order": {"agree": 0, "disagree": 0, "too_close_to_tell": 3}}, "r²SCAN+rVV10 against RPA": {"on_each_member's_sign": {"agree": 3, "disagree": 0}, "on_each_pair's_order": {"agree": 1, "disagree": 0, "too_close_to_tell": 2}, "mean_difference": -0.0533, "mean_absolute_difference_as_percent_of_the_mean_size": 13.2, "mean_absolute_difference_in_changes_between_members_as_percent_of_their_mean_size": null}, "rev-vdW-DF2 against RPA": {"on_each_member's_sign": {"agree": 3, "disagree": 0}, "on_each_pair's_order": {"agree": 0, "disagree": 0, "too_close_to_tell": 3}, "mean_difference": 0.0233, "mean_absolute_difference_as_percent_of_the_mean_size": 5.8, "mean_absolute_difference_in_changes_between_members_as_percent_of_their_mean_size": null}, "vdW-DF2 against RPA": {"on_each_member's_sign": {"agree": 3, "disagree": 0}, "on_each_pair's_order": {"agree": 0, "disagree": 0, "too_close_to_tell": 3}, "mean_difference": -0.0167, "mean_absolute_difference_as_percent_of_the_mean_size": 4.1, "mean_absolute_difference_in_changes_between_members_as_percent_of_their_mean_size": null}}}]}